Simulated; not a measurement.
{"formula": "Y2TaIr3", "space_group": "P6_3/mmc", "property": "plasma frequency and Fermi velocity", "method": {"name": "r²SCAN", "program": "The DFT code and BoltzTraP2 26.3.1", "known_error": "In our tests on 28 metals, its plasma frequencies missed the measured ones by 13% in the median and were mostly too high, most of all in the magnets Fe and FeSn, at 1.7 and 2.6 times the measured."}, "notes": ["BoltzTraP2 interpolated the bands from 1296 irreducible k-points. The sums over the Fermi surface are at 300 K, without spin–orbit coupling. The plasma frequency is Drude's, unscreened. All electrons are taken to have one mean free path λ, which isn't calculated. Correlations that make electrons heavier are left out."], "structure": {"cell": {"a": 5.612, "c": 8.235}, "sites": [["Y", "4f", "1/3", "2/3", 0.0627], ["Ta", "2a", 0, 0, 0], ["Ir", "6h", 0.8274, 0.6548, 0.25]], "relaxed_in": "r²SCAN", "starting_structure": "a guess, made by putting other elements into another crystal's structure, and relaxing or resizing it with learned potentials"}, "values": {"plasma_frequency_eV": 3.4, "rms_fermi_velocity_1e5_m_per_s": 3.57, "resistivity_times_mean_free_path_1e-16_ohm_m2": 16.2, "lowest_plasma_frequency_eV": 3.34, "highest_plasma_frequency_eV": 3.5, "resistivity_times_mean_free_path_along_best_axis_1e-16_ohm_m2": 16.1, "resistivity_times_mean_free_path_along_worst_axis_1e-16_ohm_m2": 16.6}, "ground_state": {"method": "r²SCAN", "program": "dft", "energy_above_hull_meV_per_atom": 0, "magnetic_order": "none"}, "notes_on_the_results": {"notes": ["The plasma frequency is 3.34 eV in the ab plane and 3.50 along c, with a root mean square of 3.40. On their own k-mesh, these sums have 0.65 states per eV and atom at the Fermi level.", "The resistivity times λ is 16.1 × 10⁻¹⁶ Ω m² in the ab plane and 16.6 along c, with a harmonic mean of 16.2."]}, "run_times": {"this_property": ["r²SCAN single point with band energies (12 atoms, 245 k-points, bands at 48 k-points): 21 s on 4 vCPUs (AMD EPYC).", "r²SCAN single point with band energies, 9 runs (12 atoms, 245 k-points): from 9 s (bands at 95 k-points) to 23 s (bands at 648 k-points) on 16 vCPUs (AMD EPYC), summing to 2.7 min.", "BoltzTraP2, band interpolation and Boltzmann transport, 5 runs (12 atoms, 8 bands): from 4 s (198 irreducible k-points) to 21 s (1,296 irreducible k-points) on 4 vCPUs (AMD EPYC), summing to 42 s.", "Together these used 48 vCPU-minutes."]}}